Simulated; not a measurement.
{"formula": "InCmS3", "space_group": "Pmc2_1", "property": "altermagnetism and spin splitting", "method": {"name": "r²SCAN", "program": "dft", "known_error": "Its classing of a given order agreed with a second analysis for all 137 antiferromagnets in our tests, so it is as sure as the calculated order and structure."}, "notes": ["In the calculated order, spins are opposed in all of the Cm–Cm pairs at 3.95 Å and in none at 4.02 Å. The real crystal's pattern can be another.", "The values leave out spin–orbit coupling.", "The remaining notes are on the crystal's structure and ground state.", "Nearly all the compounds of Cm from which the hull is built are copies of like elements' compounds, so a missing competing phase is likelier than usual.", "The gap in r²SCAN is typically 20 to 30% too narrow, by our tests.", "r²SCAN can choose the wrong magnetic order, or give one to a crystal that really has none."], "caution": "Some of these results are doubtful; see the notes after them.", "values": {"is_altermagnet": false, "largest_spin_moment_within_a_sphere_μB": 6.72, "best_other_order_less_best_altermagnet_meV_per_magnetic_atom": -0.4}, "structure": {"cell": {"a": 4.019, "b": 8.391, "c": 6.925}, "sites": [["In", "2a", 0, 0.1523, 0], ["Cm", "2b", 0.5, 0.3872, 0.4351], ["S", "2a", 0, 0.1328, 0.3673], ["S", "2a", 0, 0.4634, 0.1533], ["S", "2b", 0.5, 0.2515, 0.8246]], "relaxed_in": "r²SCAN", "starting_structure": "a guess, made by putting other elements into another crystal's structure, with its cell estimated from like compounds, by learned potentials and a fit to DFT's volumes"}, "ground_state": {"method": "r²SCAN", "program": "dft", "energy_above_hull_meV_per_atom": 19, "magnetic_order": "antiferromagnetic"}, "notes_on_the_results": {"notes": ["It isn't an altermagnet, since a translation takes one spin's atoms to the other's, which makes the two spins' bands the same at every k-point. Of the orders that were searched, the best altermagnet lies within 0.5 meV per Cm of it, which is too close to rank. That compares the best order of each sort on the structure and k-points of the search's rougher runs, and so leaves out what each gains by relaxing. The two oppose about the same shares of the near pairs of spins, so a list of orders by those shares may show them as one."]}}